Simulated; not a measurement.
{"reaction": "HN(CH3)2 + Si(OH)3(Si(OH)3) → SiH(OH)3 + Si(OH)3(N(CH3)2)", "site": "Si(OH)3(Si(OH)3) stands for an oxygen vacancy, which is an Si–Si bond. The surface is silica.", "what": "Exchange. It breaks H–N and Si–Si, and makes H–Si and Si–N.", "about": "In area-selective deposition, unwanted growth often starts at a few sites or flaws of the surface that should stay bare. This is one first reaction at such a site, of a precursor, a fragment of one, an inhibitor, a co-reactant or a by-product. The second reactant is a small molecule that stands for one site of a surface, and its other groups only cap the bonds that would go on into the solid. It's free in the gas, so it lacks the solid's stiffness, crowding and neighbouring sites, and a cap that bends round and binds can set a value or a trend. Each molecule is taken as a monomer, though some dimerise, as many of Al's do. The entropies and rates are those of two free molecules, so they don't give a chance of sticking to a surface. The reaction was listed by rule, so the same pair may react faster in another way, and its molecules may never have been made. A complex may be held by a cap, and needn't be the lowest. Formulas show which atoms were joined at the start, and no multiple bonds.", "method": {"program": "PySCF 2.15.1, in Gaussian basis sets with density fitting. Elements beyond Kr have scalar-relativistic core potentials, and lighter ones no relativity.", "search": "The learned potential OrbMol-v2 searched each molecule's shapes, conformers and spins. It sought the path from random guesses with the bonds half made, and by drawing the free molecules together, and followed each saddle down on both sides. Isomers of one complex are taken to interconvert freely.", "structures": "The lowest few forms of each molecule and the lowest path's saddles were relaxed in ωB97X-D3(BJ), in def2-TZVP with def2-SVP on C and H. So were that path's intermediates, and the reactants' complex and the deepest one where the potential binds them by over 34 kJ/mol, in one whole spin. That functional also gave the harmonic vibrations (by finite differences), the dipoles, the Mayer bond orders and the Hirshfeld charges, whose free atoms are spherical, spin-restricted Hartree–Fock ones.", "energies": "Single points on those structures in def2-TZVPD, with no counterpoise correction. ωB97M-V is the main method, and each molecule has the spin that is lowest in it. Open shells are unrestricted, and so is a singlet saddle, pair's complex or molecule with a partly filled d shell, where ωB97X-D3(BJ) finds that lower. Those states were tested for stability only in that functional, from which the others start. The d⁰ molecules of Cr, Ru and Os were tested too, unless a doubt says otherwise, but are taken as open shells only where all four functionals prefer that by 8 kJ/mol or more, since exact exchange favours it. Other singlet molecules are restricted and untested. r²SCAN has no exact exchange, and usually puts barriers too low. Spin–orbit coupling is left out, but for the levels of free O, OH and halogen atoms, which are from separate first-order PBE0 runs in our DFT code.", "CCSD(T)": "On restricted Hartree–Fock orbitals with a frozen core, in def2-TZVPP, plus MP2's change on going to def2-QZVPP. It isn't extrapolated to a complete basis. Transition metals' outer s and p shells, and the d shells of Ga to Br and In to I, are correlated in these valence bases with no counterpoise correction, which overbinds their saddles and complexes (by up to 26 kJ/mol, or 39%, in a few tests in MP2).", "thermal_terms": "Ideal gases at 1 bar, of rigid rotors with unscaled harmonic vibrations, each in one conformer. The entropy of modes under about 100 cm⁻¹ is damped by Grimme's formula. All the methods share these terms.", "rates": "Transition-state theory from the free reactants over each saddle, with Eckart's tunnelling. That is in series with their meeting, as hard spheres 5 Å across, and with the products' parting, by detailed balance with such a meeting (or for a single product, with its falling apart at kT/h). They're forward rates, in the limit of high pressure, with any complex in a steady state. An error of 10 kJ/mol changes one eightfold at 300 °C. The shared entropies' error can be tenfold too, and isn't in the spread."}, "known_errors": ["Against measurements on small molecules, ωB97M-V missed three of our five marks. Its reaction enthalpies are off by 7 kJ/mol on average (8%) in 27 cases with no transition metal, which passed, and by 20 (24%) in 14 with one, which missed. Its 16 rates of abstraction are off threefold on average, which passed. Its 12 other rates are off twentyfold, and their changes between like cases by 106%, which missed. The worst are its only two of transition metals: Ti(NMe2)4 with NH3 is ten million times too slow, for no known reason, and Fe(CO)4 with H2, which changes spin, 20,000 times too fast. Its 20 activation energies are off by 7 kJ/mol (42%), which missed. In that order CCSD(T), which lacks that Ti case, is off by 6%, 16%, elevenfold, eightfold and 21%. Four more cases have no calculated rate. Nearly all the rates are of silanes and germanes, and none is of Mo, W, Ru, Rh or Ir, nor of an exchange between centres, a silylation, an addition to an oxo or a transfer of O.", "In 47 random cases with a rate, most of them small, a separate search from other random starts gave one over ten times higher in 1 (2%), by 300,000 times, and over ten times lower in 2.", "DFT refines only the potential's lowest saddle for a stage, unless that fails. ", "No site's model was checked against a measurement on a surface. So a small difference between two sites may be chance."], "molecules": {"HN(CH3)2": {"spin": "singlet", "reacting_bonds": ["H–N 1.01 Å, order 0.98"], "dipole_D": 1.07, "symmetry_number": 1}, "Si(OH)3(Si(OH)3)": {"spin": "singlet", "reacting_bonds": ["Si–Si 2.32 Å, order 0.88"], "charges_e": ["Si +0.42"], "dipole_D": 0.12, "symmetry_number": 2}, "SiH(OH)3": {"spin": "singlet", "reacting_bonds": ["H–Si 1.48 Å, order 0.96"], "dipole_D": 1.63, "symmetry_number": 1}, "Si(OH)3(N(CH3)2)": {"spin": "singlet", "reacting_bonds": ["Si–N 1.70 Å, order 1.18"], "charges_e": ["Si +0.54"], "dipole_D": 0.92, "symmetry_number": 1}}, "reaction_enthalpy_at_298_K_kJ_mol": {"ωB97M-V": -96.9, "PW6B95-D3(BJ)": -88.3, "PBE0-D3(BJ)": -80.7, "r²SCAN-D4": -89.3, "CCSD(T)": -96.6, "range": "16.2 kJ/mol, 18% of their mean size", "signs": "agree"}, "of_which_zero_point_kJ_mol": -5.7, "reaction_entropy_at_298_K_J_mol_K": 14.1, "ωB97M-V_reaction_free_energy_at_1_bar_kJ_mol": {"100 °C": -102.4, "200 °C": -104.1, "300 °C": -105.9, "400 °C": -107.7}, "paths": [{"whole_spin": "singlet", "tries": 272, "path": "The lowest found. A lower one may exist.", "stages": [{"saddle_between": "the reactants' complex and an intermediate that of the reacting bonds has only the old H–N and the new Si–N, by descents on the potential, whose saddle is like this one", "imaginary_mode_cm-1": "124i", "enthalpy_over_the_free_reactants_at_298_K_kJ_mol": {"ωB97M-V": 45.9, "PW6B95-D3(BJ)": 54.5, "PBE0-D3(BJ)": 51.4, "r²SCAN-D4": 52.9, "range": "8.6 kJ/mol, 17% of their mean size", "signs": "agree"}, "of_which_zero_point_kJ_mol": 13.0, "entropy_at_298_K_J_mol_K": -199.8, "parting": ["H–N 1.03 Å, order 0.88", "Si–Si 3.00 Å, order 0.47"], "forming": ["H–Si 2.51 Å, order 0.00", "Si–N 1.88 Å, order 0.77"], "charge_on_the_first_reactants_atoms_e": 0.38, "structure_Å": "C 0.00 0.00 0.00; H -1.06 -0.08 -0.29; H 0.57 0.47 -0.81; H 0.42 -0.99 0.21; N 0.12 0.84 1.22; H -0.33 1.75 1.00; C -0.61 0.26 2.37; H -0.13 -0.68 2.66; H -1.66 0.09 2.10; H -0.55 0.97 3.21; O 2.64 1.85 0.37; H 2.53 2.81 0.24; Si 1.91 1.18 1.66; O 2.34 -0.42 1.58; H 3.03 -0.68 2.20; O 2.23 1.48 3.24; H 1.98 2.41 3.41; Si 0.72 3.93 1.65; O 1.81 4.48 0.45; H 1.52 5.19 -0.13; O -0.69 3.46 0.79; H -1.36 4.14 0.68; O 0.08 5.34 2.33; H 0.68 5.83 2.91"}, {"saddle_between": "an intermediate that of the reacting bonds has only the old H–N and the new Si–N and the products' complex, by descents on the potential, whose saddle is like this one", "imaginary_mode_cm-1": "441i", "enthalpy_over_the_free_reactants_at_298_K_kJ_mol": {"ωB97M-V": 12.2, "PW6B95-D3(BJ)": 24.2, "PBE0-D3(BJ)": 11.9, "r²SCAN-D4": 6.6, "range": "17.6 kJ/mol, 128% of their mean size", "signs": "agree"}, "of_which_zero_point_kJ_mol": -3.1, "entropy_at_298_K_J_mol_K": -188.2, "parting": ["H–N 1.21 Å, order 0.43", "Si–Si 3.51 Å, order 0.04"], "forming": ["H–Si 1.99 Å, order 0.70", "Si–N 1.81 Å, order 0.86"], "charge_on_the_first_reactants_atoms_e": 0.22, "structure_Å": "C 0.00 0.00 0.00; H 0.37 -0.66 -0.80; H -0.85 -0.48 0.50; H -0.33 0.95 -0.44; N 1.08 0.23 0.98; H 1.37 -0.85 1.44; C 2.30 0.79 0.38; H 2.64 0.13 -0.43; H 3.08 0.86 1.15; H 2.10 1.79 -0.02; O 2.59 -1.52 3.96; H 2.68 -1.96 4.81; Si 1.61 -2.30 2.79; O 2.01 -3.93 2.93; H 2.80 -4.20 2.45; O 0.07 -2.35 3.53; H -0.11 -3.10 4.11; Si 0.55 1.03 2.51; O 1.84 1.07 3.47; H 2.19 0.20 3.80; O 0.13 2.53 2.03; H -0.19 3.15 2.69; O -0.73 0.21 3.05; H -0.60 -0.71 3.36"}], "lowest_complexes_found": [{"what": "the products' complex", "enthalpy_over_the_free_reactants_at_298_K_kJ_mol": {"ωB97M-V": -148.1, "PW6B95-D3(BJ)": -137.3, "PBE0-D3(BJ)": -132.3, "r²SCAN-D4": -141.5, "range": "15.8 kJ/mol, 11% of their mean size", "signs": "agree"}, "entropy_at_298_K_J_mol_K": -178.6, "parting": ["H–N 2.86 Å, order 0.00", "Si–Si 3.86 Å, order 0.00"], "forming": ["H–Si 1.47 Å, order 0.95", "Si–N 1.70 Å, order 1.13"], "charge_on_the_first_reactants_atoms_e": -0.14}, {"what": "the reactants' complex", "enthalpy_over_the_free_reactants_at_298_K_kJ_mol": {"ωB97M-V": -47.3, "PW6B95-D3(BJ)": -44.4, "PBE0-D3(BJ)": -52.7, "r²SCAN-D4": -52.1, "range": "8.3 kJ/mol, 17% of their mean size", "signs": "agree"}, "entropy_at_298_K_J_mol_K": -158.2, "parting": ["H–N 1.02 Å, order 0.95", "Si–Si 2.33 Å, order 0.88"], "forming": ["H–Si 3.34 Å, order 0.00", "Si–N 3.61 Å, order 0.00"], "other_bonds_between_the_two": ["N–H 1.71 Å, order 0.13"], "charge_on_the_first_reactants_atoms_e": 0.13}, {"what": "an intermediate that of the reacting bonds has only the old H–N and the new Si–N", "enthalpy_over_the_free_reactants_at_298_K_kJ_mol": {"ωB97M-V": 19.1, "PW6B95-D3(BJ)": 32.1, "PBE0-D3(BJ)": 21.9, "r²SCAN-D4": 19.8, "range": "13.0 kJ/mol, 56% of their mean size", "signs": "agree"}, "entropy_at_298_K_J_mol_K": -181.9, "parting": ["H–N 1.10 Å, order 0.64", "Si–Si 3.51 Å, order 0.04"], "forming": ["H–Si 2.18 Å, order 0.55", "Si–N 1.83 Å, order 0.81"], "charge_on_the_first_reactants_atoms_e": 0.3}]}], "rates": {"°C": [100, 200, 300, 400], "log10_rate_constant_cm3_per_molecule_and_s": {"ωB97M-V": [-23.3, -21.8, -20.7, -20.0], "PW6B95-D3(BJ)": [-24.5, -22.7, -21.5, -20.7], "PBE0-D3(BJ)": [-24.1, -22.4, -21.2, -20.4], "r²SCAN-D4": [-24.3, -22.5, -21.4, -20.5], "range": [1.2, 0.9, 0.8, 0.7]}, "ωB97M-V_log10_chance_per_collision": [-13.9, -12.4, -11.4, -10.7], "ωB97M-V_limited_at_300_°C_by": "a saddle", "ωB97M-V_tunnelling_factor_at_the_highest_saddle": [1.0, 1.0, 1.0, 1.0]}, "run_times": ["search over shapes, conformers and spins, with the learned potential OrbMol-v2, 4 runs (8 to 16 atoms): 24 to 56 s each on 4 vCPUs (AMD EPYC, Intel Xeon).", "ωB97X-D3(BJ) relaxations and vibrations, and single points in four functionals, in PySCF, 2 runs (8 to 10 atoms): 95 to 155 s each on 4 vCPUs (AMD EPYC, Intel Xeon).", "ωB97X-D3(BJ) relaxations and vibrations, and single points in four functionals, in PySCF, 2 runs (14 to 16 atoms): 511 to 650 s each on 8 vCPUs (AMD EPYC, Intel Xeon).", "search for a reaction's path, with the learned potential OrbMol-v2, 2 runs (24 atoms): 757 to 1,057 s each on 16 vCPUs (AMD EPYC, Intel Xeon).", "ωB97X-D3(BJ) saddle search and vibrations, and single points in four functionals, in PySCF, 2 runs (24 atoms): 1,702 to 2,133 s each on 16 vCPUs (AMD EPYC, Intel Xeon).", "ωB97X-D3(BJ) relaxation of a complex, its vibrations, and single points in four functionals, in PySCF, 3 runs (24 atoms): 2,027 to 2,976 s each on 16 vCPUs (AMD EPYC, Intel Xeon).", "CCSD(T) in a triple-zeta basis, and MP2 in that and a quadruple-zeta one, in PySCF (10 atoms): 91 s on 4 vCPUs (AMD EPYC).", "CCSD(T) in a triple-zeta basis, and MP2 in that and a quadruple-zeta one, in PySCF, 2 runs (14 to 16 atoms): 1,279 to 1,543 s each on 16 vCPUs (AMD EPYC).", "CCSD(T) in a triple-zeta basis, and MP2 in that and a quadruple-zeta one, in PySCF (8 atoms): 144 s on 8 vCPUs (AMD EPYC)."]}